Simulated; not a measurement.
{"material": "I4/mmm Ca₄Sb₂O(001) on R-3c ZnCO₃(10-14)", "family": "junctions of semiconductors and insulators", "design": {"substrate": "ZnCO3", "film": "Ca4Sb2O", "fit": 1}, "method": "One abrupt interface between two stoichiometric slabs in vacuum, at 0 K, with the film strained to the substrate. Indices are on the axes of each space group's standard setting. Each crystal was relaxed beforehand in r²SCAN+rVV10 in VASP. The learned potential PET-MAD ranked its faces and endings, and with D3 chose the arrangement, and but for magnetic metals and some other magnets set the film's thinning and inner displacements and each slab's far face, which DFT holds as they are. r²SCAN+rVV10 in our DFT code (PAW, 480 eV, dipole correction) relaxed up to 6 Å on each side of the interface, and the same atoms of each slab alone, for up to three pairs of endings. The values are those of the pair with the highest work of separation less the cost of its two cuts, which is the potential's less what the bare slabs gain in DFT. Band edges are those of the unstrained bulk crystals in HSE06, plus any spin–orbit shift from r²SCAN in VASP, lined up by the atoms' potentials in each slab's middle, and followed to the interface along any field there.", "check_against_measurements": {"summary": "The valence offsets were compared with published measurements on 103 pairs, whatever face was measured, and the conduction offsets on 40, many of them derived from measured gaps. They were 0.91 and 0.93 eV off (root mean square). Half of the valence offsets were within 0.38 eV, but 19 missed by over 1 eV, and the worst by 3.9 eV. Sorted afterwards, those with a face that is said to be made neutral by a partly filled plane, or with a warning of a field, did no better than predicting no change, and those with a gap of over 6 eV were about 1.2 eV off. The work and the dipole are unchecked. About a fifth of the library was added after this comparison: most of its magnets, ordered alloys and semimetals, every crystal of over 24 atoms, and those with Pr, Nd or a noble gas.", "properties": {"valence offset": {"bar": "missed, with a mean error in a change of 0.92 eV, against a bar of 0.35 and 1.76 for predicting no change", "least_change_taken_as_resolved": "0.95 eV"}, "conduction offset": {"bar": "missed, with a mean error in a change of 0.70 eV, against a bar of 0.35 and 1.42 for predicting no change", "least_change_taken_as_resolved": "0.95 eV"}}}, "known_limit": "Our DFT code often warns that a k-mesh, which is shifted off Γ, lacks the crystal's symmetry. For 107 bulk crystals with that warning, the HSE06 gaps were within 0.1 eV of VASP's. Its effect on the slabs is untested.", "warnings": ["Nothing tests how far the two crystals would react in time, or whether this interface could be grown. Other faces, endings or oxygen contents can give very different values."], "substrate": {"formula": "ZnCO3", "space_group": "R-3c", "lattice_lengths_A": [4.647, 4.647, 14.826], "face": "(10-14)", "cells_in_the_ending": 1, "outer_planes_before_relaxing": "O₂, Zn₂C₂O₂ at 0.8 Å, O₂ at 1.5 Å, O₂ at 2.7 Å", "on_the_relaxed_bare_face": "each element's outermost atom lies at a depth of 0.0 Å for O, 0.7 Å for C and 0.8 Å for Zn", "hse06_gap_eV": 5.84, "r2scan_rvv10_gap_without_spin_orbit_coupling_eV": 4.38, "spin_orbit_coupling_included": true, "bare_ionisation_energy_eV": 8.35, "bare_electron_affinity_eV": 2.51}, "film": {"formula": "Ca4Sb2O", "space_group": "I4/mmm", "lattice_lengths_A": [4.679, 4.679, 16.253], "face": "(001)", "cells_in_the_ending": 1, "outer_planes_before_relaxing": "Ca, Sb at 0.4 Å, Ca₂O at 2.7 Å", "on_the_relaxed_bare_face": "each element's outermost atom lies at a depth of 0.0 Å for Ca, 0.2 Å for Sb and 2.4 Å for O", "note": "The lattice lengths are the unstrained crystal's, and the bare levels the strained film's.", "hse06_gap_eV": 1.36, "r2scan_rvv10_gap_without_spin_orbit_coupling_eV": 1.24, "spin_orbit_coupling_included": true, "bare_ionisation_energy_eV": 4.11, "bare_electron_affinity_eV": 2.75}, "fit": "3 cells of Ca₄Sb₂O(001) on 2 of ZnCO₃(10-14), with [010] along [1-210], in 67.8 Å² and 203 atoms; the film is strained by +3.9% and −0.7% in the plane and −0.6% along its normal", "values": {"valence_offset_eV": 3.25, "conduction_offset_eV": -1.22, "work_of_separation_J_per_m2": 0.83, "shortest_distance_across_A": 2.32, "interface_dipole_eV": -0.98, "alignment": "straddling (type I), with the lower conduction edge in Ca₄Sb₂O and the higher valence edge in Ca₄Sb₂O"}, "standard_errors": {}, "definitions": {"valence_offset_eV": "The film's valence edge less the substrate's.", "conduction_offset_eV": "The film's conduction edge less the substrate's.", "work_of_separation_J_per_m2": "The energy to part the interface into two relaxed slabs, with the film still strained.", "shortest_distance_across_A": "The shortest distance between an atom of the substrate and one of the film.", "interface_dipole_eV": "How far joining raises the film's levels against the substrate's, from where a common vacuum level puts them."}, "search": ["the learned potential PET-MAD, with D3's dispersion, relaxed 32 placings, and has a work of separation of 0.90 J/m² for this one", "ZnCO₃ ends, before relaxing and in one cell of its face, in O₂, Zn₂C₂O₂ at 0.8 Å, O₂ at 1.5 Å, O₂ at 2.7 Å", "Ca₄Sb₂O ends, before relaxing and in one cell of its face, in Ca, Sb at 0.4 Å, Ca₂O at 2.7 Å"], "other_endings": [], "bonding": "shortest distance across 2.32 Å (Ca–O, the film's atom first); contacts within 1.17 times their covalent radii and 0.7 Å of both atoms' shortest: Ca–O 7.4 per nm² at 2.32–2.64 Å, Sb–Zn 2.9 per nm² at 2.69–2.80 Å, Ca–C 1.5 per nm² at 2.72 Å", "structure": {"cell_A": [[4.647, 0.0, 0.0], [0.0, 14.59, 0.0], [0.0, 0.0, 56.0]], "symbols": "O O Zn Zn C C O O O O O O Zn Zn C C O O O O O O Zn Zn C C O O O O O O Zn Zn C C O O O O O O Zn Zn C C O O O O O O Zn Zn C C O O O O O O Zn Zn C C O O O O O O Zn Zn C C O O O O O O Zn Zn C C O O O O O O Zn Zn C C O O O O O O Zn Zn C C O O O O O O Zn Zn C C O O O O O O Zn Zn C C O O O O O O Zn Zn C C O O O O Ca Sb Ca Ca O Sb Ca Ca Sb Ca Ca O Sb Ca Ca Sb Ca Ca O Sb Ca Ca Sb Ca Ca O Sb Ca Ca Sb Ca Ca O Sb Ca Ca Sb Ca Ca O Sb Ca Ca Sb Ca Ca O Sb Ca Ca Sb Ca Ca O Sb Ca Ca Sb Ca Ca O Sb Ca", "substrate_atoms": 140, "positions_from_the_learned_potential_A": [[1.59, 5.05, 7.33], [3.05, 1.4, 7.33], [4.6, 0.44, 8.16], [0.04, 4.08, 8.16], [2.39, 2.23, 7.99], [2.26, 5.88, 7.99], [1.09, 2.25, 7.95], [3.56, 5.9, 7.95], [2.99, 3.12, 8.76], [1.66, 6.77, 8.76], [3.98, 0.77, 10.09], [0.66, 4.42, 10.09], [2.34, 3.42, 10.77], [2.3, 7.07, 10.77], [0.01, 5.25, 10.81], [4.64, 1.61, 10.81], [3.37, 5.26, 10.77], [1.27, 1.61, 10.78], [0.64, 6.08, 11.55], [4.0, 2.44, 11.55], [1.68, 3.75, 12.77], [2.97, 0.1, 12.77], [4.65, 6.4, 13.52], [4.65, 2.75, 13.52], [2.32, 0.92, 13.52], [2.32, 4.57, 13.52], [1.03, 0.92, 13.52], [3.61, 4.57, 13.52], [2.97, 1.75, 14.28], [1.68, 5.39, 14.28], [4.0, 6.71, 15.49], [0.64, 3.06, 15.49], [2.32, 2.06, 16.25], [2.32, 5.71, 16.25], [4.65, 3.89, 16.25], [4.65, 0.24, 16.25], [3.36, 3.89, 16.25], [1.29, 0.24, 16.25], [0.64, 4.71, 17.01], [4.0, 1.06, 17.01], [1.68, 2.38, 18.22], [2.97, 6.02, 18.22], [4.65, 5.02, 18.98], [4.65, 1.37, 18.98], [2.32, 6.85, 18.98], [2.32, 3.2, 18.98], [1.03, 6.85, 18.98], [3.61, 3.2, 18.98], [2.97, 0.37, 19.73], [1.68, 4.02, 19.73], [4.01, 5.26, 20.94], [0.62, 1.65, 21.03], [2.33, 0.66, 21.66], [2.3, 4.35, 21.64], [4.64, 2.48, 21.77], [4.63, 6.12, 21.64], [3.35, 2.49, 21.82], [1.26, 6.13, 21.71], [0.66, 3.32, 22.49], [3.95, 6.97, 22.33], [1.56, 1.02, 24.07], [2.9, 4.75, 23.78], [4.6, 3.84, 24.29], [4.41, 0.27, 24.55], [2.29, 5.65, 24.47], [2.13, 2.0, 24.66], [0.99, 5.63, 24.5], [3.42, 2.07, 24.65], [2.91, 6.55, 25.12], [1.47, 2.91, 25.28], [1.59, 12.34, 7.33], [3.05, 8.69, 7.33], [4.6, 7.73, 8.16], [0.04, 11.38, 8.16], [2.39, 9.53, 7.99], [2.26, 13.18, 7.99], [1.09, 9.54, 7.95], [3.56, 13.19, 7.95], [2.99, 10.41, 8.76], [1.66, 14.06, 8.76], [3.98, 8.07, 10.09], [0.66, 11.71, 10.09], [2.34, 10.71, 10.77], [2.3, 14.36, 10.77], [0.01, 12.55, 10.81], [4.64, 8.9, 10.81], [3.37, 12.55, 10.77], [1.27, 8.9, 10.78], [0.64, 13.38, 11.55], [4.0, 9.73, 11.55], [1.68, 11.05, 12.77], [2.97, 7.4, 12.77], [4.65, 13.69, 13.52], [4.65, 10.04, 13.52], [2.32, 8.22, 13.52], [2.32, 11.87, 13.52], [1.03, 8.22, 13.52], [3.61, 11.87, 13.52], [2.97, 9.04, 14.28], [1.68, 12.69, 14.28], [4.0, 14.01, 15.49], [0.64, 10.36, 15.49], [2.32, 9.36, 16.25], [2.32, 13.0, 16.25], [4.65, 11.18, 16.25], [4.65, 7.53, 16.25], [3.36, 11.18, 16.25], [1.29, 7.53, 16.25], [0.64, 12.0, 17.01], [4.0, 8.35, 17.01], [1.68, 9.67, 18.22], [2.97, 13.32, 18.22], [4.65, 12.32, 18.98], [4.65, 8.67, 18.98], [2.32, 14.14, 18.98], [2.32, 10.49, 18.98], [1.03, 14.14, 18.98], [3.61, 10.49, 18.98], [2.97, 7.67, 19.73], [1.68, 11.31, 19.73], [4.0, 12.69, 21.09], [0.63, 9.06, 20.98], [2.32, 8.09, 21.56], [2.3, 11.64, 21.74], [0.01, 9.88, 21.77], [4.61, 13.48, 21.88], [3.38, 9.89, 21.74], [1.26, 13.48, 21.95], [0.66, 10.64, 22.57], [3.95, 14.33, 22.61], [1.72, 8.28, 23.49], [3.06, 11.83, 23.86], [0.06, 10.82, 24.81], [4.62, 7.34, 24.13], [2.48, 12.61, 24.67], [2.33, 8.96, 24.38], [1.25, 12.48, 25.04], [3.62, 9.05, 24.4], [3.13, 13.55, 25.29], [1.65, 9.46, 25.34], [2.13, 8.16, 48.67], [4.45, 5.73, 48.44], [4.45, 3.3, 46.18], [2.13, 5.73, 46.19], [2.13, 3.3, 46.24], [4.45, 5.73, 43.94], [2.13, 3.3, 43.53], [4.45, 5.73, 40.77], [2.13, 3.3, 40.36], [2.13, 5.73, 38.11], [4.45, 3.3, 38.11], [4.45, 5.73, 38.11], [2.13, 3.3, 35.87], [4.45, 5.73, 35.46], [2.13, 8.16, 32.69], [4.45, 5.73, 32.28], [4.46, 8.17, 30.01], [2.15, 5.77, 30.09], [2.14, 8.17, 30.23], [4.52, 5.7, 27.88], [2.11, 3.29, 27.52], [2.13, 3.3, 48.67], [4.45, 0.87, 48.44], [4.45, 13.02, 46.18], [2.13, 0.87, 46.19], [2.13, 13.03, 46.24], [4.45, 0.87, 43.94], [2.13, 13.03, 43.53], [4.45, 0.87, 40.77], [2.13, 13.03, 40.36], [2.13, 0.87, 38.11], [4.45, 13.03, 38.11], [4.45, 0.87, 38.11], [2.13, 13.03, 35.87], [4.45, 0.87, 35.46], [2.13, 3.3, 32.69], [4.45, 0.87, 32.28], [4.47, 3.3, 30.08], [2.13, 0.84, 30.07], [2.14, 3.29, 30.09], [4.47, 0.87, 27.83], [2.03, 13.12, 27.32], [2.13, 13.03, 48.67], [4.45, 10.6, 48.44], [4.45, 8.16, 46.18], [2.13, 10.59, 46.19], [2.13, 8.16, 46.24], [4.45, 10.59, 43.94], [2.13, 8.16, 43.53], [4.45, 10.59, 40.77], [2.13, 8.16, 40.36], [2.13, 10.59, 38.11], [4.45, 8.16, 38.11], [4.45, 10.59, 38.11], [2.13, 8.16, 35.87], [4.45, 10.59, 35.46], [2.13, 13.03, 32.69], [4.45, 10.6, 32.28], [4.42, 13.01, 30.05], [2.1, 10.59, 30.02], [2.1, 13.03, 30.16], [4.33, 10.65, 27.73], [2.26, 8.02, 27.11]], "relaxed_positions_A": [[1.59, 5.05, 7.33], [3.05, 1.4, 7.33], [4.6, 0.44, 8.16], [0.04, 4.08, 8.16], [2.39, 2.23, 7.99], [2.26, 5.88, 7.99], [1.09, 2.25, 7.95], [3.56, 5.9, 7.95], [2.99, 3.12, 8.76], [1.66, 6.77, 8.76], [3.98, 0.77, 10.09], [0.66, 4.42, 10.09], [2.34, 3.42, 10.77], [2.3, 7.07, 10.77], [0.01, 5.25, 10.81], [4.64, 1.61, 10.81], [3.37, 5.26, 10.77], [1.27, 1.61, 10.78], [0.64, 6.08, 11.55], [4.0, 2.44, 11.55], [1.68, 3.75, 12.77], [2.97, 0.1, 12.77], [4.65, 6.4, 13.52], [4.65, 2.75, 13.52], [2.32, 0.92, 13.52], [2.32, 4.57, 13.52], [1.03, 0.92, 13.52], [3.61, 4.57, 13.52], [2.97, 1.75, 14.28], [1.68, 5.39, 14.28], [4.0, 6.71, 15.49], [0.64, 3.06, 15.49], [2.32, 2.06, 16.25], [2.32, 5.71, 16.25], [4.65, 3.89, 16.25], [4.65, 0.24, 16.25], [3.36, 3.89, 16.25], [1.29, 0.24, 16.25], [0.64, 4.71, 17.01], [4.0, 1.06, 17.01], [1.68, 2.38, 18.22], [2.97, 6.02, 18.22], [4.65, 5.02, 18.98], [4.65, 1.37, 18.98], [2.32, 6.85, 18.98], [2.32, 3.2, 18.98], [1.03, 6.85, 18.98], [3.61, 3.2, 18.98], [2.97, 0.37, 19.73], [1.68, 4.02, 19.73], [4.0, 5.27, 20.91], [0.64, 1.66, 21.0], [2.32, 0.62, 21.79], [2.31, 4.33, 21.69], [4.64, 2.48, 21.73], [4.63, 6.13, 21.62], [3.35, 2.48, 21.75], [1.26, 6.13, 21.66], [0.63, 3.33, 22.46], [3.96, 6.97, 22.32], [1.57, 1.03, 23.91], [2.93, 4.75, 23.71], [4.6, 3.79, 24.34], [4.55, 0.23, 24.91], [2.29, 5.64, 24.4], [2.19, 1.97, 24.53], [0.99, 5.6, 24.41], [3.48, 2.03, 24.54], [2.9, 6.53, 25.07], [1.54, 2.87, 25.2], [1.59, 12.34, 7.33], [3.05, 8.69, 7.33], [4.6, 7.73, 8.16], [0.04, 11.38, 8.16], [2.39, 9.53, 7.99], [2.26, 13.18, 7.99], [1.09, 9.54, 7.95], [3.56, 13.19, 7.95], [2.99, 10.41, 8.76], [1.66, 14.06, 8.76], [3.98, 8.07, 10.09], [0.66, 11.71, 10.09], [2.34, 10.71, 10.77], [2.3, 14.36, 10.77], [0.01, 12.55, 10.81], [4.64, 8.9, 10.81], [3.37, 12.55, 10.77], [1.27, 8.9, 10.78], [0.64, 13.38, 11.55], [4.0, 9.73, 11.55], [1.68, 11.05, 12.77], [2.97, 7.4, 12.77], [4.65, 13.69, 13.52], [4.65, 10.04, 13.52], [2.32, 8.22, 13.52], [2.32, 11.87, 13.52], [1.03, 8.22, 13.52], [3.61, 11.87, 13.52], [2.97, 9.04, 14.28], [1.68, 12.69, 14.28], [4.0, 14.01, 15.49], [0.64, 10.36, 15.49], [2.32, 9.36, 16.25], [2.32, 13.0, 16.25], [4.65, 11.18, 16.25], [4.65, 7.53, 16.25], [3.36, 11.18, 16.25], [1.29, 7.53, 16.25], [0.64, 12.0, 17.01], [4.0, 8.35, 17.01], [1.68, 9.67, 18.22], [2.97, 13.32, 18.22], [4.65, 12.32, 18.98], [4.65, 8.67, 18.98], [2.32, 14.14, 18.98], [2.32, 10.49, 18.98], [1.03, 14.14, 18.98], [3.61, 10.49, 18.98], [2.97, 7.67, 19.73], [1.68, 11.31, 19.73], [4.0, 12.69, 21.04], [0.63, 9.01, 20.92], [2.32, 8.08, 21.58], [2.33, 11.63, 21.78], [0.02, 9.85, 21.71], [4.62, 13.48, 21.83], [3.38, 9.85, 21.68], [1.27, 13.45, 21.87], [0.67, 10.63, 22.47], [3.98, 14.3, 22.59], [1.69, 8.28, 23.48], [3.0, 11.78, 23.82], [-0.03, 10.79, 25.01], [4.62, 7.32, 24.15], [2.41, 12.6, 24.6], [2.32, 8.94, 24.38], [1.15, 12.49, 24.92], [3.61, 9.05, 24.35], [3.05, 13.52, 25.24], [1.66, 9.4, 25.36], [2.14, 8.08, 48.52], [4.46, 5.65, 48.29], [4.46, 3.21, 46.02], [2.14, 5.65, 46.03], [2.14, 3.22, 46.08], [4.46, 5.65, 43.79], [2.14, 3.22, 43.38], [4.47, 5.65, 40.61], [2.14, 3.22, 40.2], [2.14, 5.65, 37.96], [4.47, 3.22, 37.96], [4.46, 5.65, 37.96], [2.14, 3.22, 35.71], [4.47, 5.65, 35.3], [2.14, 8.08, 32.54], [4.47, 5.65, 32.13], [4.47, 8.07, 29.86], [2.16, 5.66, 29.93], [2.14, 8.08, 29.9], [4.52, 5.58, 27.71], [2.16, 3.25, 27.4], [2.14, 3.22, 48.52], [4.46, 0.79, 48.29], [4.46, 12.94, 46.02], [2.14, 0.78, 46.03], [2.14, 12.94, 46.08], [4.46, 0.78, 43.79], [2.14, 12.94, 43.38], [4.47, 0.78, 40.61], [2.14, 12.94, 40.2], [2.14, 0.78, 37.96], [4.47, 12.94, 37.96], [4.46, 0.78, 37.96], [2.14, 12.94, 35.71], [4.47, 0.78, 35.3], [2.14, 3.22, 32.54], [4.47, 0.79, 32.13], [4.49, 3.23, 29.94], [2.15, 0.77, 29.92], [2.17, 3.19, 29.92], [4.52, 0.77, 27.65], [2.04, 12.99, 27.27], [2.14, 12.94, 48.52], [4.46, 10.51, 48.29], [4.46, 8.08, 46.02], [2.14, 10.51, 46.03], [2.14, 8.08, 46.08], [4.46, 10.51, 43.79], [2.14, 8.08, 43.38], [4.47, 10.51, 40.61], [2.14, 8.08, 40.2], [2.14, 10.51, 37.96], [4.47, 8.08, 37.96], [4.46, 10.51, 37.96], [2.14, 8.08, 35.71], [4.47, 10.51, 35.3], [2.14, 12.94, 32.54], [4.47, 10.51, 32.13], [4.44, 12.94, 29.93], [2.11, 10.51, 29.89], [2.12, 12.96, 29.99], [4.34, 10.6, 27.68], [2.21, 7.97, 27.17]], "largest_force_eV_per_A": 0.223}, "run_times": ["structure search with the learned potential PET-MAD and D3 (203 atoms): 953 s on 16 vCPUs (AMD EPYC).", "r²SCAN+rVV10 potentials and edges of a bulk crystal in our DFT code, 2 runs (7 to 10 atoms): 5 to 9 s each on 16 vCPUs (AMD EPYC).", "HSE06 band edges of a bulk crystal in our DFT code, 2 runs (7 to 10 atoms): 6 to 9 s each on 16 vCPUs (AMD EPYC).", "r²SCAN+rVV10 relaxation of a slab in our DFT code, 4 runs (63 to 203 atoms): 40 to 2,871 s each on 16 vCPUs (AMD EPYC, Intel Xeon).", "r²SCAN+rVV10 single point of a slab in our DFT code, 3 runs (63 to 203 atoms): 65 to 452 s each on 16 vCPUs (AMD EPYC, Intel Xeon)."]}